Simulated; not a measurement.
{"reaction": "SiF3CH3 + Al(CH3)3 → SiF2(CH3)2 + Al(CH3)2F", "what": "Exchange of ligands in the gas: F on Si changes places with CH3 on the Al of Al(CH3)3.", "about": "One reaction of two uncharged molecules in the gas. The first is a precursor for atomic layer or chemical vapour deposition, a fragment of one or the product of its earlier exchanges, and the other a co-reactant, etchant, by-product or radical that it may meet. Such reactions run where doses overlap, and are only analogues of those on a surface. The reaction was listed by rule, so the same pair may react faster in another way, and its molecules may never have been made. Each is taken as a monomer, though some, such as BH3 and many of Al's, dimerise. Formulas show which atoms are joined, and no multiple bonds.", "method": {"program": "PySCF 2.15.1, in Gaussian basis sets with density fitting. Elements beyond Kr have scalar-relativistic core potentials, and lighter ones no relativity.", "search": "The learned potential OrbMol-v2 searched each molecule's shapes, conformers and spins. It sought the path from random guesses with the bonds half made, and by drawing the free molecules together, and followed each saddle down on both sides. Isomers of one complex are taken to interconvert freely.", "structures": "The lowest few forms of each molecule and the lowest path's saddles were relaxed in ωB97X-D3(BJ), in def2-TZVP with def2-SVP on C and H. So were that path's intermediates, and the reactants' complex and the deepest one where the potential binds them by over 34 kJ/mol, in one whole spin. That functional also gave the harmonic vibrations (by finite differences), the dipoles, the Mayer bond orders and the Hirshfeld charges, whose free atoms are spherical, spin-restricted Hartree–Fock ones.", "energies": "Single points on those structures in def2-TZVPD, with no counterpoise correction. ωB97M-V is the main method, and each molecule has the spin that is lowest in it. Open shells are unrestricted, and so is a singlet saddle, pair's complex or molecule with a partly filled d shell, where ωB97X-D3(BJ) finds that lower. Those states were tested for stability only in that functional, from which the others start. The d⁰ molecules of Cr, Ru and Os were tested too, unless a doubt says otherwise, but are taken as open shells only where all four functionals prefer that by 8 kJ/mol or more, since exact exchange favours it. Other singlet molecules are restricted and untested. r²SCAN has no exact exchange, and usually puts barriers too low. Spin–orbit coupling is left out, but for the levels of free O, OH and halogen atoms, which are from separate first-order PBE0 runs in our DFT code.", "CCSD(T)": "On restricted Hartree–Fock orbitals with a frozen core, in def2-TZVPP, plus MP2's change on going to def2-QZVPP. It isn't extrapolated to a complete basis. Transition metals' outer s and p shells, and the d shells of Ga to Br and In to I, are correlated in these valence bases with no counterpoise correction, which overbinds their saddles and complexes (by up to 26 kJ/mol, or 39%, in a few tests in MP2).", "thermal_terms": "Ideal gases at 1 bar, of rigid rotors with unscaled harmonic vibrations, each in one conformer. The entropy of modes under about 100 cm⁻¹ is damped by Grimme's formula. All the methods share these terms.", "rates": "Transition-state theory from the free reactants over each saddle, with Eckart's tunnelling. That is in series with their meeting, as hard spheres 5 Å across, and with the products' parting, by detailed balance with such a meeting (or for a single product, with its falling apart at kT/h). They're forward rates, in the limit of high pressure, with any complex in a steady state. An error of 10 kJ/mol changes one eightfold at 300 °C. The shared entropies' error can be tenfold too, and isn't in the spread."}, "known_errors": ["Against measurements on small molecules, ωB97M-V missed three of our five marks. Its reaction enthalpies are off by 7 kJ/mol on average (8%) in 27 cases with no transition metal, which passed, and by 20 (24%) in 14 with one, which missed. Its 16 rates of abstraction are off threefold on average, which passed. Its 12 other rates are off twentyfold, and their changes between like cases by 106%, which missed. The worst are its only two of transition metals: Ti(NMe2)4 with NH3 is ten million times too slow, for no known reason, and Fe(CO)4 with H2, which changes spin, 20,000 times too fast. Its 20 activation energies are off by 7 kJ/mol (42%), which missed. In that order CCSD(T), which lacks that Ti case, is off by 6%, 16%, elevenfold, eightfold and 21%. Four more cases have no calculated rate. Nearly all the rates are of silanes and germanes, and none is of Mo, W, Ru, Rh or Ir, nor of an exchange between centres, a silylation, an addition to an oxo or a transfer of O.", "In 47 random cases with a rate, most of them small, a separate search from other random starts gave one over ten times higher in 1 (2%), by 300,000 times, and over ten times lower in 2.", "DFT refines only the potential's lowest saddle for a stage, unless that fails. "], "molecules": {"SiF3CH3": {"spin": "singlet", "reacting_bonds": ["Si–F 1.58 Å, order 1.15"], "charges_e": ["Si +0.59"], "dipole_D": 2.43, "symmetry_number": 3}, "Al(CH3)3": {"spin": "singlet", "reacting_bonds": ["Al–C 1.96 Å, order 1.05"], "dipole_D": 0.01, "symmetry_number": 6}, "SiF2(CH3)2": {"spin": "singlet", "reacting_bonds": ["Si–C 1.85 Å, order 1.15"], "charges_e": ["Si +0.52"], "dipole_D": 2.43, "symmetry_number": 2}, "Al(CH3)2F": {"spin": "singlet", "reacting_bonds": ["Al–F 1.67 Å, order 1.06"], "charges_e": ["Al +0.65"], "dipole_D": 1.97, "symmetry_number": 2}}, "reaction_enthalpy_at_298_K_kJ_mol": {"ωB97M-V": -49.6, "PW6B95-D3(BJ)": -49.9, "PBE0-D3(BJ)": -50.2, "r²SCAN-D4": -49.0, "CCSD(T)": -47.5, "range": "2.7 kJ/mol, 5% of their mean size", "signs": "agree"}, "of_which_zero_point_kJ_mol": 2.9, "reaction_entropy_at_298_K_J_mol_K": 9.6, "ωB97M-V_reaction_free_energy_at_1_bar_kJ_mol": {"100 °C": -53.4, "200 °C": -54.8, "300 °C": -56.2, "400 °C": -57.6}, "paths": [{"whole_spin": "singlet", "tries": 128, "path": "The lowest found. A lower one may exist.", "stages": [{"saddle_between": "the reactants' complex and the products' complex, by descents on the potential, whose saddle is like this one", "imaginary_mode_cm-1": "102i", "enthalpy_over_the_free_reactants_at_298_K_kJ_mol": {"ωB97M-V": 44.4, "PW6B95-D3(BJ)": 41.6, "PBE0-D3(BJ)": 43.5, "r²SCAN-D4": 39.3, "CCSD(T)": 56.0, "range": "16.7 kJ/mol, 37% of their mean size", "signs": "agree"}, "of_which_zero_point_kJ_mol": 8.6, "entropy_at_298_K_J_mol_K": -186.8, "parting": ["Si–F 1.83 Å, order 0.57", "Al–C 2.15 Å, order 0.50"], "forming": ["Si–C 2.10 Å, order 0.75", "Al–F 1.80 Å, order 0.59"], "other_bonds_between_the_two": ["Si–Al 2.78 Å, order 0.12"], "charge_on_the_first_reactants_atoms_e": -0.15, "structure_Å": "C 0.00 0.00 0.00; H -0.97 0.51 0.05; H 0.79 0.77 0.03; H 0.08 -0.52 -0.97; Si 0.26 -1.20 1.39; F 1.16 -2.34 0.66; F -0.92 -2.25 1.75; F 1.83 -0.81 2.24; Al 1.20 -0.42 3.89; C 1.89 1.27 4.53; H 1.23 1.71 5.30; H 2.00 2.02 3.73; H 2.88 1.15 5.00; C 1.01 -2.08 4.88; H 0.50 -2.85 4.28; H 1.99 -2.49 5.17; H 0.43 -1.94 5.81; C -0.60 0.06 2.82; H -1.58 -0.10 2.36; H -0.87 -0.11 3.89; H -0.36 1.13 2.69"}], "lowest_complexes_found": [{"what": "the products' complex", "enthalpy_over_the_free_reactants_at_298_K_kJ_mol": {"ωB97M-V": -110.5, "PW6B95-D3(BJ)": -110.2, "PBE0-D3(BJ)": -107.2, "r²SCAN-D4": -111.3, "range": "4.1 kJ/mol, 4% of their mean size", "signs": "agree"}, "entropy_at_298_K_J_mol_K": -154.4, "parting": ["Si–F 2.99 Å, order 0.04", "Al–C 3.87 Å, order 0.00"], "forming": ["Si–C 1.83 Å, order 1.19", "Al–F 1.70 Å, order 0.92"], "other_bonds_between_the_two": ["F–Al 2.01 Å, order 0.33"], "charge_on_the_first_reactants_atoms_e": -0.08}, {"what": "the reactants' complex", "enthalpy_over_the_free_reactants_at_298_K_kJ_mol": {"ωB97M-V": -28.5, "PW6B95-D3(BJ)": -28.3, "PBE0-D3(BJ)": -25.7, "r²SCAN-D4": -28.9, "range": "3.2 kJ/mol, 11% of their mean size", "signs": "agree"}, "entropy_at_298_K_J_mol_K": -142.4, "parting": ["Si–F 1.62 Å, order 0.98", "Al–C 1.97 Å, order 1.02"], "forming": ["Si–C 3.61 Å, order 0.02", "Al–F 2.18 Å, order 0.19"], "charge_on_the_first_reactants_atoms_e": 0.18}]}], "rates": {"°C": [100, 200, 300, 400], "log10_rate_constant_cm3_per_molecule_and_s": {"ωB97M-V": [-22.4, -20.9, -19.8, -19.1], "PW6B95-D3(BJ)": [-22.0, -20.6, -19.6, -18.9], "PBE0-D3(BJ)": [-22.3, -20.8, -19.8, -19.0], "r²SCAN-D4": [-21.7, -20.3, -19.4, -18.7], "CCSD(T)": [-24.0, -22.2, -20.9, -20.0], "range": [2.3, 1.9, 1.5, 1.3]}, "ωB97M-V_log10_chance_per_collision": [-12.9, -11.5, -10.5, -9.8], "ωB97M-V_limited_at_300_°C_by": "a saddle", "ωB97M-V_tunnelling_factor_at_the_highest_saddle": [1.0, 1.0, 1.0, 1.0]}, "run_times": ["search over shapes, conformers and spins, with the learned potential OrbMol-v2, 4 runs (8 to 13 atoms): 17 to 26 s each on 4 vCPUs (AMD EPYC, Intel Xeon).", "ωB97X-D3(BJ) relaxations and vibrations, and single points in four functionals, in PySCF, 2 runs (8 to 11 atoms): 91 to 146 s each on 8 vCPUs (AMD EPYC).", "ωB97X-D3(BJ) relaxations and vibrations, and single points in four functionals, in PySCF, 2 runs (10 to 13 atoms): 127 to 320 s each on 4 vCPUs (AMD EPYC).", "search for a reaction's path, with the learned potential OrbMol-v2, 2 runs (21 atoms): 603 to 604 s each on 16 vCPUs (AMD EPYC).", "ωB97X-D3(BJ) saddle search and vibrations, and single points in four functionals, in PySCF (21 atoms): 2,043 s on 8 vCPUs (AMD EPYC).", "ωB97X-D3(BJ) relaxation of a complex, its vibrations, and single points in four functionals, in PySCF, 2 runs (21 atoms): 1,288 to 2,635 s each on 8 vCPUs (AMD EPYC).", "CCSD(T) in a triple-zeta basis, and MP2 in that and a quadruple-zeta one, in PySCF (21 atoms): 7,265 s on 32 vCPUs (AMD EPYC).", "CCSD(T) in a triple-zeta basis, and MP2 in that and a quadruple-zeta one, in PySCF, 4 runs (8 to 13 atoms): 176 to 547 s each on 8 vCPUs (AMD EPYC)."]}